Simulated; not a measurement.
{"material": "Pnma ZrGe(001) on P2₁/m Bi₂In₄S₉(101)", "family": "metals on semiconductors and insulators", "design": {"substrate": "Bi2In4S9", "film": "ZrGe", "fit": 1}, "method": "One abrupt interface between two stoichiometric slabs in vacuum, at 0 K, with the film strained to the substrate. Indices are on the axes of each space group's standard setting. Each crystal was relaxed beforehand in r²SCAN+rVV10 in VASP. The learned potential PET-MAD ranked its faces and endings, and with D3 chose the arrangement, and but for magnetic metals and some other magnets set the film's thinning and inner displacements and each slab's far face, which DFT holds as they are. r²SCAN+rVV10 in our DFT code (PAW, 480 eV, dipole correction) relaxed up to 6 Å on each side of the interface, and the same atoms of each slab alone, for up to three pairs of endings. The values are those of the pair with the highest work of separation less the cost of its two cuts, which is the potential's less what the bare slabs gain in DFT. Band edges are those of the unstrained bulk crystals in HSE06, plus any spin–orbit shift, lined up by the atoms' potentials in each slab's middle, and followed to the interface along any field there. The spin–orbit shifts of Bi₂In₄S₉ are HSE06's own, on that build. They're how far the whole zone's edges move, against the mean potential, when the coupling is turned on.", "check_against_measurements": {"summary": "The barriers were compared with published measurements on 249 pairs, whatever face was measured and with a pair's two barriers related by its measured gap, and were 0.45 eV off for electrons and 0.53 for holes (root mean square), with the largest misses on wide gaps. Their differences between two substrates under one metal beat predicting none, though for electrons only narrowly without the gaps of over 5 eV, but those between two metals on one substrate didn't: they were 0.44 eV off against 0.38, though 70% of those measured at 0.2 eV or more had the right sign. The works were compared with those of 62 pairs, mostly from liquid drops on ceramics or glass and then raised by 28% (the median by which the solid metals' calculated surface energies exceed their liquids' measured surface tensions), and were 0.76 J/m² too high on average, most of all on nitrides, SiC and diamond, and their differences were worse than predicting none (1.04 against 0.54 J/m²). The dipole is unchecked. Where two metals' barriers were calculated to differ by 0.65 eV or more, the measured difference was typically a third of that, so a ranking of metals is the calculation's, and may not hold in real contacts. The 25 electron barriers that were calculated at 0.6 eV or less, with 1.5 eV or more for holes, were 0.5 eV too low on average. About a fifth of the library was added after this comparison: most of its magnets, ordered alloys and semimetals, every crystal of over 24 atoms, and those with Pr, Nd or a noble gas. Eleven electron barriers with those metals, seven of them Cr's, were then 0.77 eV off, or 0.43 without Cr on BN, which was 2.2 eV too low. Three more were stopped unfinished.", "properties": {"electron barrier": {"bar": "missed, with an error in a change of substrate of 0.63 eV, against a bar of 0.40 and 1.31 for predicting no change", "least_change_taken_as_resolved": "0.65 eV"}, "hole barrier": {"bar": "missed, with an error in a change of substrate of 0.80 eV, against a bar of 0.40 and 1.71 for predicting no change", "least_change_taken_as_resolved": "0.8 eV"}}, "failed": {"a barrier's change between two metals on one substrate": "an error of 0.44 eV, against a bar of 0.40 and 0.38 for predicting no change", "work of separation": "an error in a change of 1.04 J/m², against a bar of 0.45 and 0.54 for predicting no change"}}, "known_limit": "Against measurements of liquid metals on crystals with a gap, this method's works of separation did worse than predicting no change. They are those of ideal, clean faces, and can be many times the measured ones, above all on diamond, SiC and nitrides.", "warnings": ["Only those faces of Bi₂In₄S₉ that have small cells were tried, so it may have one of lower energy.", "Nothing tests how far the two crystals would react in time, or whether this interface could be grown. Other faces, endings or oxygen contents can give very different values."], "caution": "Some of these results are doubtful; see the notes after them.", "substrate": {"formula": "Bi2In4S9", "space_group": "P2_1/m", "lattice_lengths_A": [11.127, 3.925, 16.244], "face": "(101)", "cells_in_the_ending": 1, "outer_planes_before_relaxing": "Bi, S at 1.3 Å, S₃ at 1.9 Å, InS at 2.1 Å", "on_the_relaxed_bare_face": "each element's outermost atom lies at a depth of 0.0 Å for Bi, 1.0 Å for S and 2.3 Å for In", "hse06_gap_eV": 2.17, "r2scan_rvv10_gap_without_spin_orbit_coupling_eV": 2.06, "spin_orbit_coupling_included": true, "bare_ionisation_energy_eV": 5.69, "bare_electron_affinity_eV": 3.52}, "film": {"formula": "ZrGe", "space_group": "Pnma", "lattice_lengths_A": [7.081, 3.903, 5.399], "face": "(001)", "cells_in_the_ending": 1, "outer_planes_before_relaxing": "ZrGe, ZrGe at 1.2 Å, ZrGe at 2.8 Å", "on_the_relaxed_bare_face": "each element's outermost atom lies at a depth of 0.0 Å for Ge and 0.1 Å for Zr", "note": "The lattice lengths are the unstrained crystal's, and the bare levels the strained film's.", "bare_work_function_eV": 3.9}, "fit": "3 cells of ZrGe(001) on 1 of Bi₂In₄S₉(101), with [010] along [010], in 79.9 Å² and 150 atoms; the film is strained by +0.6% and −4.1% in the plane and +0.8% along its normal", "values": {"electron_barrier_eV": 0.23, "hole_barrier_eV": 1.95, "work_of_separation_J_per_m2": 1.35, "shortest_distance_across_A": 2.25, "interface_dipole_eV": 0.16}, "standard_errors": {"electron_barrier_eV": 0.07, "hole_barrier_eV": 0.07, "interface_dipole_eV": 0.07}, "definitions": {"electron_barrier_eV": "The substrate's conduction edge less the Fermi level.", "hole_barrier_eV": "The Fermi level less the substrate's valence edge.", "work_of_separation_J_per_m2": "The energy to part the interface into two relaxed slabs, with the film still strained.", "shortest_distance_across_A": "The shortest distance between an atom of the substrate and one of the film.", "interface_dipole_eV": "How far joining raises the film's levels against the substrate's, from where a common vacuum level puts them.", "standard_errors": "Rough allowances for tied endings, a field in a slab, charge in r²SCAN's bands or a semimetal's gap on the k-mesh. They aren't statistical, and leave out the method's own error."}, "search": ["the learned potential PET-MAD, with D3's dispersion, relaxed 32 placings, and has a work of separation of 1.35 J/m² for this one", "Bi₂In₄S₉ ends, before relaxing and in one cell of its face, in Bi, S at 1.3 Å, S₃ at 1.9 Å, InS at 2.1 Å", "ZrGe ends, before relaxing and in one cell of its face, in ZrGe, ZrGe at 1.2 Å, ZrGe at 2.8 Å"], "other_endings": [], "bonding": "shortest distance across 2.25 Å (Ge–S, the film's atom first); contacts within 1.17 times their covalent radii and 0.7 Å of both atoms' shortest: Ge–S 2.5 per nm² at 2.25–2.34 Å, Zr–S 6.3 per nm² at 2.61–2.68 Å, Zr–Bi 2.5 per nm² at 3.09–3.16 Å", "structure": {"cell_A": [[3.925, 0.0, 0.0], [0.0, 20.365, 0.0], [0.0, 0.0, 53.76]], "symbols": "Bi S S S S S In Bi In In S In S S S S S S In S In In Bi In S S S S S Bi Bi S S S S S In Bi In In S In S S S S S S In S In In Bi In S S S S S Bi Bi S S S S S In Bi In In S In S S S S S S In S In In Bi In S S S S S Bi Zr Ge Ge Zr Zr Ge Ge Zr Zr Ge Ge Zr Zr Ge Ge Zr Zr Ge Ge Zr Zr Ge Ge Zr Zr Ge Ge Zr Zr Ge Ge Zr Zr Ge Ge Zr Zr Ge Ge Zr Zr Ge Ge Zr Zr Ge Ge Zr Zr Ge Ge Zr Zr Ge Ge Zr Zr Ge Ge Zr", "substrate_atoms": 90, "positions_from_the_learned_potential_A": [[1.0, 9.02, 6.77], [2.97, 10.3, 7.87], [2.94, 0.69, 8.29], [2.94, 14.18, 8.38], [1.01, 7.14, 8.42], [0.97, 17.4, 8.52], [0.98, 19.78, 9.09], [0.98, 12.88, 9.7], [2.93, 16.35, 9.79], [2.96, 8.15, 10.04], [0.98, 3.59, 9.94], [2.94, 2.07, 10.59], [0.99, 9.54, 10.86], [0.98, 14.91, 11.26], [0.98, 0.34, 11.4], [2.95, 6.34, 11.75], [2.94, 12.1, 11.8], [2.94, 17.48, 12.06], [0.98, 4.58, 12.28], [2.94, 3.06, 13.03], [0.98, 18.75, 13.06], [0.98, 10.61, 13.15], [2.94, 14.17, 13.34], [2.94, 7.15, 14.19], [2.94, 9.58, 14.44], [2.94, 20.08, 14.45], [0.98, 12.78, 14.59], [0.98, 5.74, 14.74], [0.98, 17.09, 15.11], [0.98, 1.9, 15.4], [2.94, 18.33, 16.45], [2.94, 3.14, 16.74], [2.94, 14.49, 17.11], [2.94, 7.45, 17.26], [0.98, 0.15, 17.4], [0.98, 10.65, 17.41], [0.98, 13.08, 17.66], [0.98, 6.06, 18.51], [2.94, 9.62, 18.7], [2.94, 1.48, 18.79], [0.98, 17.18, 18.82], [2.94, 15.57, 19.57], [0.98, 2.76, 19.75], [0.98, 8.13, 20.07], [0.98, 13.86, 20.12], [2.94, 19.99, 20.58], [2.94, 5.36, 20.63], [2.94, 10.72, 20.95], [0.98, 18.28, 21.13], [2.94, 16.68, 21.88], [0.98, 12.01, 21.91], [0.98, 3.87, 22.0], [2.94, 7.43, 22.19], [2.94, 0.41, 23.04], [2.94, 2.84, 23.29], [2.94, 13.33, 23.3], [0.98, 6.03, 23.44], [0.98, 19.36, 23.59], [0.98, 10.35, 23.96], [0.98, 15.52, 24.25], [2.94, 11.59, 25.3], [2.94, 16.76, 25.59], [2.94, 7.75, 25.96], [2.94, 0.71, 26.11], [0.98, 13.78, 26.25], [0.98, 3.91, 26.26], [0.98, 6.34, 26.51], [0.98, 19.68, 27.36], [2.94, 2.87, 27.55], [2.94, 15.1, 27.64], [0.98, 10.43, 27.67], [2.94, 8.86, 28.4], [0.98, 16.29, 28.75], [0.98, 1.37, 28.95], [0.98, 7.1, 28.98], [2.94, 13.16, 29.31], [2.94, 18.95, 29.45], [2.94, 3.91, 29.94], [0.98, 11.41, 30.02], [2.94, 9.91, 30.7], [0.98, 5.31, 30.78], [0.98, 17.61, 30.84], [2.94, 0.68, 31.01], [2.94, 14.05, 31.61], [2.94, 16.47, 32.24], [0.98, 9.43, 33.33], [0.98, 19.64, 32.28], [0.98, 12.76, 32.37], [0.98, 2.61, 33.21], [2.95, 5.81, 33.15], [2.93, 6.39, 46.9], [0.97, 4.6, 46.99], [0.97, 8.17, 46.36], [2.94, 9.95, 45.76], [0.97, 5.56, 44.34], [2.93, 7.46, 44.28], [2.94, 10.83, 43.15], [0.97, 8.93, 43.06], [2.93, 6.54, 41.64], [0.97, 4.67, 41.52], [0.97, 8.06, 40.46], [2.93, 9.94, 40.34], [0.98, 5.54, 38.92], [2.94, 7.43, 38.8], [2.94, 10.83, 37.74], [0.98, 8.94, 37.6], [2.94, 6.54, 36.2], [0.98, 4.66, 36.08], [0.98, 7.85, 34.94], [2.94, 9.88, 34.98], [2.93, 13.18, 46.9], [0.97, 11.38, 46.99], [0.97, 14.96, 46.36], [2.94, 16.74, 45.76], [0.97, 12.35, 44.34], [2.93, 14.24, 44.28], [2.94, 17.61, 43.15], [0.97, 15.72, 43.06], [2.93, 13.33, 41.64], [0.97, 11.46, 41.52], [0.97, 14.85, 40.46], [2.93, 16.73, 40.34], [0.98, 12.33, 38.92], [2.94, 14.23, 38.86], [2.94, 17.62, 37.67], [0.98, 15.75, 37.66], [2.94, 13.38, 36.29], [0.98, 11.55, 36.0], [0.98, 14.76, 35.01], [2.94, 16.59, 34.91], [2.93, 19.96, 46.9], [0.97, 18.17, 46.99], [0.97, 1.38, 46.36], [2.94, 3.17, 45.76], [0.97, 19.14, 44.34], [2.93, 0.67, 44.28], [2.94, 4.04, 43.15], [0.97, 2.14, 43.06], [2.93, 20.12, 41.64], [0.97, 18.24, 41.52], [0.97, 1.27, 40.46], [2.93, 3.15, 40.34], [0.98, 19.1, 38.88], [2.94, 0.64, 38.84], [2.94, 4.03, 37.74], [0.98, 2.14, 37.61], [2.94, 20.15, 36.26], [0.98, 18.32, 35.76], [0.98, 1.04, 34.92], [2.94, 3.09, 34.89]], "relaxed_positions_A": [[1.0, 9.02, 6.77], [2.97, 10.3, 7.87], [2.94, 0.69, 8.29], [2.94, 14.18, 8.38], [1.01, 7.14, 8.42], [0.97, 17.4, 8.52], [0.98, 19.78, 9.09], [0.98, 12.88, 9.7], [2.93, 16.35, 9.79], [2.96, 8.15, 10.04], [0.98, 3.59, 9.94], [2.94, 2.07, 10.59], [0.99, 9.54, 10.86], [0.98, 14.91, 11.26], [0.98, 0.34, 11.4], [2.95, 6.34, 11.75], [2.94, 12.1, 11.8], [2.94, 17.48, 12.06], [0.98, 4.58, 12.28], [2.94, 3.06, 13.03], [0.98, 18.75, 13.06], [0.98, 10.61, 13.15], [2.94, 14.17, 13.34], [2.94, 7.15, 14.19], [2.94, 9.58, 14.44], [2.94, 20.08, 14.45], [0.98, 12.78, 14.59], [0.98, 5.74, 14.74], [0.98, 17.09, 15.11], [0.98, 1.9, 15.4], [2.94, 18.33, 16.45], [2.94, 3.14, 16.74], [2.94, 14.49, 17.11], [2.94, 7.45, 17.26], [0.98, 0.15, 17.4], [0.98, 10.65, 17.41], [0.98, 13.08, 17.66], [0.98, 6.06, 18.51], [2.94, 9.62, 18.7], [2.94, 1.48, 18.79], [0.98, 17.18, 18.82], [2.94, 15.57, 19.57], [0.98, 2.76, 19.75], [0.98, 8.13, 20.07], [0.98, 13.86, 20.12], [2.94, 19.99, 20.58], [2.94, 5.36, 20.63], [2.94, 10.72, 20.95], [0.98, 18.28, 21.13], [2.94, 16.68, 21.88], [0.98, 12.01, 21.91], [0.98, 3.87, 22.0], [2.94, 7.43, 22.19], [2.94, 0.41, 23.04], [2.94, 2.84, 23.29], [2.94, 13.33, 23.3], [0.98, 6.03, 23.44], [0.98, 19.36, 23.59], [0.98, 10.35, 23.96], [0.98, 15.52, 24.25], [2.94, 11.59, 25.3], [2.94, 16.76, 25.59], [2.94, 7.75, 25.96], [2.94, 0.71, 26.11], [0.98, 13.78, 26.25], [0.98, 3.91, 26.26], [0.98, 6.34, 26.51], [0.98, 19.68, 27.36], [2.94, 2.87, 27.55], [2.94, 15.1, 27.64], [0.98, 10.43, 27.67], [2.94, 8.84, 28.41], [0.98, 16.32, 28.69], [0.98, 1.36, 28.95], [0.98, 7.09, 28.98], [2.94, 13.18, 29.34], [2.94, 18.97, 29.47], [2.94, 3.92, 29.91], [0.98, 11.41, 30.03], [2.94, 9.91, 30.7], [0.98, 5.3, 30.82], [0.98, 17.62, 30.81], [2.94, 0.68, 31.05], [2.94, 14.03, 31.67], [2.94, 16.46, 32.19], [0.98, 9.39, 33.27], [0.98, 19.62, 32.34], [0.98, 12.71, 32.4], [0.98, 2.65, 33.16], [2.94, 5.86, 33.16], [2.94, 6.42, 46.91], [0.98, 4.63, 47.0], [0.98, 8.21, 46.37], [2.95, 9.99, 45.77], [0.98, 5.6, 44.35], [2.94, 7.49, 44.29], [2.94, 10.86, 43.16], [0.98, 8.97, 43.07], [2.94, 6.58, 41.65], [0.98, 4.7, 41.53], [0.98, 8.1, 40.47], [2.94, 9.98, 40.35], [0.98, 5.53, 38.91], [2.94, 7.43, 38.79], [2.94, 10.84, 37.71], [0.98, 8.97, 37.61], [2.94, 6.55, 36.17], [0.98, 4.68, 36.06], [0.98, 7.92, 34.97], [2.94, 9.91, 34.91], [2.94, 13.21, 46.91], [0.98, 11.42, 47.0], [0.98, 15.0, 46.37], [2.95, 16.78, 45.77], [0.98, 12.39, 44.35], [2.94, 14.28, 44.29], [2.94, 17.65, 43.16], [0.98, 15.76, 43.07], [2.94, 13.37, 41.65], [0.98, 11.49, 41.53], [0.98, 14.89, 40.47], [2.94, 16.77, 40.35], [0.98, 12.32, 38.9], [2.94, 14.23, 38.85], [2.94, 17.63, 37.67], [0.98, 15.77, 37.65], [2.94, 13.42, 36.26], [0.98, 11.56, 35.94], [0.98, 14.82, 35.01], [2.94, 16.6, 34.86], [2.94, 20.0, 46.91], [0.98, 18.21, 47.0], [0.98, 1.42, 46.37], [2.95, 3.2, 45.77], [0.98, 19.18, 44.35], [2.94, 0.7, 44.29], [2.94, 4.07, 43.16], [0.98, 2.18, 43.07], [2.94, 20.16, 41.65], [0.98, 18.28, 41.53], [0.98, 1.31, 40.47], [2.94, 3.19, 40.35], [0.98, 19.12, 38.88], [2.94, 0.66, 38.83], [2.94, 4.03, 37.7], [0.98, 2.16, 37.61], [2.94, 20.19, 36.21], [0.98, 18.31, 35.82], [0.98, 1.14, 34.94], [2.94, 3.17, 34.82]], "largest_force_eV_per_A": 0.017}, "notes_on_the_results": {"warnings": ["The slab of Bi₂In₄S₉ carries a field, by which its levels are put 0.44 eV lower at the interface than in its middle. The values are less sure for that.", "Alone, the slab of Bi₂In₄S₉ has states deep in its gap, as a face that isn't fully reconstructed does. Its bare levels, the dipole and the work may therefore be far from a real surface's, and so may the line-up where the crystals hardly bond.", "The joined cell has rearranged, moving an atom of S in Bi₂In₄S₉ by 3.6 Å, and another search could end elsewhere.", "The crystals have begun to react or mix, and the values include that. These atoms have lost at least half of their shortest bonds to their own crystal, and are bonded to the other: 1 S of Bi₂In₄S₉ (from In to Ge), 1 S of Bi₂In₄S₉ (from Bi to Ge) and 1 Bi of Bi₂In₄S₉ (from S to Zr).", "The comparison with measurements had no search of the whole zone, and took every spin–orbit shift from r²SCAN, so it doesn't test how the edges of Bi₂In₄S₉ are found here."]}, "run_times": ["structure search with the learned potential PET-MAD and D3 (150 atoms): 306 s on 16 vCPUs (AMD EPYC).", "r²SCAN+rVV10 potentials and edges of a bulk crystal in our DFT code (30 atoms): 28 s on 16 vCPUs (AMD EPYC).", "HSE06 band edges of a bulk crystal in our DFT code (30 atoms): 12 s on 60 vCPUs (AMD EPYC).", "r²SCAN+rVV10 relaxation of a slab in our DFT code, 3 runs (60 to 150 atoms): 194 to 4,671 s each on 16 vCPUs (Intel Xeon).", "r²SCAN+rVV10 single point of a slab in our DFT code (150 atoms): 352 s on 60 vCPUs (Intel Xeon).", "r²SCAN+rVV10 single point of a slab in our DFT code, 2 runs (60 to 90 atoms): 67 to 113 s each on 16 vCPUs (Intel Xeon).", "HSE06 band edges of Bi₂In₄S₉, at listed points and over the zone, in our DFT code (30 atoms): 33 s on 16 vCPUs (AMD EPYC).", "HSE06 band edges of Bi₂In₄S₉ over the zone, without and with spin–orbit coupling, each started from r²SCAN, in our DFT code (30 atoms): 1,197 s on 16 vCPUs (Intel Xeon)."]}